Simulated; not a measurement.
{"formula": "LaAsS3", "space_group": "P2_1/m", "property": "lattice thermal conductivity", "of": {"temperature_K": 300}, "method": {"name": "harmonic phonons by finite displacements in r²SCAN", "program": "Our DFT code for the forces and phonopy 4.13 for the interpolation, with our own scripts for the force constants and sums", "known_error": "In our tests of r²SCAN, 11 of 136 crystals with a measured structure had an imaginary mode, and in 7 crystals whose lowest mode was at 20i to 73i cm⁻¹, VASP's lay within 9 cm⁻¹ of it."}, "notes": ["Wavevectors q are in the reciprocal axes of the conventional cell.", "The remaining notes are on the crystal's structure and ground state.", "The gap in r²SCAN is typically 20 to 30% too narrow, by our tests."], "caution": "Some of these results are doubtful; see the notes after them.", "values": {"conductivity_W_per_m_K": null}, "structure": {"cell": {"a": 5.384, "b": 6.45, "c": 6.871, "beta": 105.19}, "sites": [["La", "2e", 0.188, 0.25, 0.2894], ["As", "2e", 0.4241, 0.25, 0.8725], ["S", "2e", 0.8405, 0.25, 0.8747], ["S", "4f", 0.2978, 0.5157, 0.662]], "relaxed_in": "r²SCAN", "starting_structure": "a guess, made by putting other elements into another crystal's structure, and relaxing or resizing it with learned potentials"}, "ground_state": {"method": "r²SCAN", "program": "our DFT code", "energy_above_hull_meV_per_atom": 7, "magnetic_order": "none"}, "notes_on_the_results": {"notes": ["No conductivity was calculated, since the Boltzmann equation needs every phonon to be real.", "There are imaginary modes at 3 of the 8 wavevectors that were calculated. The lowest calculated mode is 57i cm⁻¹ at q = (1/2, 0, 0). It has 74% of its kinetic energy on S and 22% on As. S moves furthest. So the crystal would distort at 0 K, unless zero-point motion prevents it. Heat can make such a structure stable, which harmonic phonons can't show.", "The remaining notes are on the crystal's structure and ground state.", "Learned potentials relaxed some other structures of this formula and put them higher, and DFT didn't calculate them, so one may still be lower."]}, "run_times": {"this_property": ["Our DFT code, r²SCAN single point, 19 runs (10 atoms, 128 k-points): 37 to 72 s each on 4 vCPUs (Intel Xeon), summing to 18 min.", "Our DFT code, r²SCAN single point, 59 runs (20 atoms): from 12 s (64 k-points) to 44 s (4×4×4 k-mesh) on 16 vCPUs, summing to 26 min.", "Our DFT code, r²SCAN DFPT permittivity and Born charges with their ground state (10 atoms, 60 k-points, further k-points of its own for the field's response): 38 s on 16 vCPUs (Intel Xeon).", "phonopy, phonon spectrum and thermal properties from given force constants (10 atoms): 3 s on 4 vCPUs (Intel Xeon).", "phonopy, phonon density of states from given force constants (10 atoms): 2 s on 4 vCPUs (Intel Xeon).", "Together these used 8.2 vCPU-hours."]}}